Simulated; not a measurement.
{"formula": "Ni4GaSn", "space_group": "Pmc2_1", "property": "Bader charges", "method": {"name": "r²SCAN, with Bader's analysis of the density", "program": "our DFT code", "known_error": "In our tests on over 100 crystals, our DFT code's and VASP's mean charges of an element differed by 0.01 e in the median, and by about 0.3 e at most, in perchlorates, where our DFT code's match a calculation with all the electrons."}, "notes": ["Sites are numbered by element in the order of the structure's list, and are given only where an element's atoms differ by 0.05 e or more.", "A Bader charge is not an oxidation state: in a salt it's usually smaller, and in an alloy it also counts how the atoms share the space.", "Our own script averages the atoms' charges, and gives any maximum of the density on a bond between two like atoms of a non-metal or metalloid to those atoms.", "Electrons between the atoms, as in an electride, count as an atom's unless the density has a maximum there.", "The values leave out spin–orbit coupling."], "structure": {"cell": {"a": 3.838, "b": 7.592, "c": 5.146}, "sites": [["Ni", "2a", 0, 0.0196, 0], ["Ni", "2a", 0, 0.3341, 0.448], ["Ni", "2b", 0.5, 0.1943, 0.7573], ["Ni", "2b", 0.5, 0.4807, 0.1537], ["Ga", "2a", 0, 0.355, 0.911], ["Sn", "2b", 0.5, 0.15, 0.2691]], "relaxed_in": "r²SCAN", "starting_structure": "a guess, made by putting other elements into a structure that a learned potential had relaxed, and scaling its cell"}, "values": {"mean_charges_e": {"Ni": -0.21, "Ga": 0.36, "Sn": 0.46}, "charges_of_unlike_sites_e": {"Ni1": -0.22, "Ni2": -0.22, "Ni3": -0.23, "Ni4": -0.16}, "mean_basin_volumes_Å3": {"Ni": 11.9, "Ga": 11.8, "Sn": 15.4}}, "ground_state": {"method": "r²SCAN", "program": "our DFT code", "energy_above_hull_meV_per_atom": 61, "magnetic_order": "none"}, "run_times": {"this_property": ["Our DFT code, r²SCAN single point with Bader charges (12 atoms, 600 k-points): 4.0 min on 4 vCPUs (Intel Xeon)."]}}